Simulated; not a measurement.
{"series": "180° walls in a monolayer of NbOI₂", "what_changes": "the strain along x (with y held)", "about": "These values are gathered from the members' own records, and the series may have further members that aren't given here. A pair of members is compared in the methods that have both. The methods disagree on it if two put it in opposite orders, each by more than any stated margin, and it's otherwise too close to tell if one is within that margin. Signs are counted likewise. A percentage is null where the mean size is within the margin. Agreement between methods doesn't show that they're right.", "quantities": [{"quantity": "the lower wall's energy in the wider stripes, in meV/Å", "methods_and_checks": ["Plane-wave PAW DFT in VASP, for free-standing layers with static nuclei, each in its method's own structure. Each layer's type of structure is assumed, and it may never have been made in that form. These walls weren't checked against measurements."], "members": [{"member": "0% strain", "r²SCAN+rVV10": 0.05, "PBEsol": -0.02}, {"member": "+2% strain", "r²SCAN+rVV10": 0.39, "PBEsol": 0.09, "LDA": -0.04}, {"member": "+4% strain", "r²SCAN+rVV10": 0.83, "PBEsol": 0.61, "LDA": 0.42}], "agreement": {"margin": 0.1, "all methods": {"on_each_member's_sign": {"agree": 1, "disagree": 0, "too_close_to_tell": 2}, "on_each_pair's_order": {"agree": 3, "disagree": 0}}, "PBEsol against r²SCAN+rVV10": {"on_each_member's_sign": {"agree": 1, "disagree": 0, "too_close_to_tell": 2}, "on_each_pair's_order": {"agree": 3, "disagree": 0}, "mean_difference": -0.197, "mean_absolute_difference_as_percent_of_the_mean_size": 46.5, "mean_absolute_difference_in_changes_between_members_as_percent_of_their_mean_size": 29.5}, "LDA against r²SCAN+rVV10": {"on_each_member's_sign": {"agree": 1, "disagree": 0, "too_close_to_tell": 1}, "on_each_pair's_order": {"agree": 1, "disagree": 0}, "mean_difference": -0.42, "mean_absolute_difference_as_percent_of_the_mean_size": 68.9, "mean_absolute_difference_in_changes_between_members_as_percent_of_their_mean_size": 4.5}}}]}